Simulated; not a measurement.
{"material": "P6₃/mmc Zr(0001) on Pna2₁ BiInO₃(100)", "family": "metals on semiconductors and insulators", "design": {"substrate": "BiInO3", "film": "Zr", "fit": 1}, "method": "One abrupt interface between two stoichiometric slabs in vacuum, at 0 K, with the film strained to the substrate. Indices are on the axes of each space group's standard setting. Each crystal was relaxed beforehand in r²SCAN+rVV10 in VASP. The learned potential PET-MAD ranked its faces and endings, and with D3 chose the arrangement, and but for magnetic metals and some other magnets set the film's thinning and inner displacements and each slab's far face, which DFT holds as they are. r²SCAN+rVV10 in our DFT code (PAW, 480 eV, dipole correction) relaxed up to 6 Å on each side of the interface, and the same atoms of each slab alone, for up to three pairs of endings. The values are those of the pair with the highest work of separation less the cost of its two cuts, which is the potential's less what the bare slabs gain in DFT. Band edges are those of the unstrained bulk crystals in HSE06, plus any spin–orbit shift, lined up by the atoms' potentials in each slab's middle, and followed to the interface along any field there. The spin–orbit shifts of BiInO₃ are HSE06's own, on that build. They're how far the whole zone's edges move, against the mean potential, when the coupling is turned on.", "check_against_measurements": {"summary": "The barriers were compared with published measurements on 249 pairs, whatever face was measured and with a pair's two barriers related by its measured gap, and were 0.45 eV off for electrons and 0.53 for holes (root mean square), with the largest misses on wide gaps. Their differences between two substrates under one metal beat predicting none, though for electrons only narrowly without the gaps of over 5 eV, but those between two metals on one substrate didn't: they were 0.44 eV off against 0.38, though 70% of those measured at 0.2 eV or more had the right sign. The works were compared with those of 62 pairs, mostly from liquid drops on ceramics or glass and then raised by 28% (the median by which the solid metals' calculated surface energies exceed their liquids' measured surface tensions), and were 0.76 J/m² too high on average, most of all on nitrides, SiC and diamond, and their differences were worse than predicting none (1.04 against 0.54 J/m²). The dipole is unchecked. Where two metals' barriers were calculated to differ by 0.65 eV or more, the measured difference was typically a third of that, so a ranking of metals is the calculation's, and may not hold in real contacts. The 25 electron barriers that were calculated at 0.6 eV or less, with 1.5 eV or more for holes, were 0.5 eV too low on average. About a fifth of the library was added after this comparison: most of its magnets, ordered alloys and semimetals, every crystal of over 24 atoms, and those with Pr, Nd or a noble gas. Eleven electron barriers with those metals, seven of them Cr's, were then 0.77 eV off, or 0.43 without Cr on BN, which was 2.2 eV too low. Three more were stopped unfinished.", "properties": {"electron barrier": {"bar": "missed, with an error in a change of substrate of 0.63 eV, against a bar of 0.40 and 1.31 for predicting no change", "least_change_taken_as_resolved": "0.65 eV"}, "hole barrier": {"bar": "missed, with an error in a change of substrate of 0.80 eV, against a bar of 0.40 and 1.71 for predicting no change", "least_change_taken_as_resolved": "0.8 eV"}}, "failed": {"a barrier's change between two metals on one substrate": "an error of 0.44 eV, against a bar of 0.40 and 0.38 for predicting no change", "work of separation": "an error in a change of 1.04 J/m², against a bar of 0.45 and 0.54 for predicting no change"}}, "known_limit": "Against measurements of liquid metals on crystals with a gap, this method's works of separation did worse than predicting no change. They are those of ideal, clean faces, and can be many times the measured ones, above all on diamond, SiC and nitrides.", "warnings": ["Nothing tests how far the two crystals would react in time, or whether this interface could be grown. Other faces, endings or oxygen contents can give very different values."], "caution": "Some of these results are doubtful; see the notes after them.", "substrate": {"formula": "BiInO3", "space_group": "Pna2_1", "lattice_lengths_A": [5.972, 5.618, 8.322], "face": "(100)", "cells_in_the_ending": 1, "outer_planes_before_relaxing": "O₂, BiO at 0.9 Å, In₂O at 1.3 Å, Bi at 1.6 Å", "on_the_relaxed_bare_face": "each element's outermost atom lies at a depth of 0.0 Å for O, 0.5 Å for Bi and 1.1 Å for In", "hse06_gap_eV": 3.68, "r2scan_rvv10_gap_without_spin_orbit_coupling_eV": 3.42, "spin_orbit_coupling_included": true, "bare_ionisation_energy_eV": 6.92, "bare_electron_affinity_eV": 3.24}, "film": {"formula": "Zr", "space_group": "P6_3/mmc", "lattice_lengths_A": [3.236, 3.236, 5.14], "face": "(0001)", "cells_in_the_ending": 1, "outer_planes_before_relaxing": "Zr, Zr at 2.6 Å", "note": "The lattice lengths are the unstrained crystal's, and the bare levels the strained film's.", "bare_work_function_eV": 4.36}, "fit": "10 cells of Zr(0001) on 2 of BiInO₃(100), with [1-100] along [010], in 93.5 Å² and 190 atoms; the film is strained by +2.9% and +0.2% in the plane and −1.0% along its normal", "values": {"electron_barrier_eV": 1.2, "hole_barrier_eV": 2.48, "work_of_separation_J_per_m2": 4.4, "shortest_distance_across_A": 1.98, "interface_dipole_eV": -0.07}, "standard_errors": {}, "definitions": {"electron_barrier_eV": "The substrate's conduction edge less the Fermi level.", "hole_barrier_eV": "The Fermi level less the substrate's valence edge.", "work_of_separation_J_per_m2": "The energy to part the interface into two relaxed slabs, with the film still strained.", "shortest_distance_across_A": "The shortest distance between an atom of the substrate and one of the film.", "interface_dipole_eV": "How far joining raises the film's levels against the substrate's, from where a common vacuum level puts them."}, "search": ["the learned potential PET-MAD, with D3's dispersion, relaxed 32 placings, and has a work of separation of 4.54 J/m² for this one", "BiInO₃ ends, before relaxing and in one cell of its face, in O₂, BiO at 0.9 Å, In₂O at 1.3 Å, Bi at 1.6 Å", "Zr ends, before relaxing and in one cell of its face, in Zr, Zr at 2.6 Å"], "other_endings": [], "bonding": "shortest distance across 1.98 Å (Zr–O, the film's atom first); contacts within 1.17 times their covalent radii and 0.7 Å of both atoms' shortest: Zr–O 20.3 per nm² at 1.98–2.28 Å, Zr–Bi 1.1 per nm² at 2.92 Å, Zr–In 1.1 per nm² at 3.59 Å", "structure": {"cell_A": [[5.618, 0.0, 0.0], [0.0, 16.645, 0.0], [0.0, 0.0, 46.08]], "symbols": "O O Bi O In In O Bi O O O O Bi O In In O Bi O O O O Bi O In In O Bi O O O O Bi O In In O Bi O O O O Bi O In In O Bi O O O O Bi O In In O Bi O O O O Bi O In In O Bi O O O O Bi O In In O Bi O O O O Bi O In In O Bi O O O O Bi O In In O Bi O O O O Bi O In In O Bi O O O O Bi O In In O Bi O O O O Bi O In In O Bi O O O O Bi O In In O Bi O O Zr Zr Zr Zr Zr Zr Zr Zr Zr Zr Zr Zr Zr Zr Zr Zr Zr Zr Zr Zr Zr Zr Zr Zr Zr Zr Zr Zr Zr Zr Zr Zr Zr Zr Zr Zr Zr Zr Zr Zr Zr Zr Zr Zr Zr Zr Zr Zr Zr Zr", "substrate_atoms": 140, "positions_from_the_learned_potential_A": [[3.83, 5.84, 6.94], [3.94, 1.86, 7.01], [3.04, 8.32, 7.47], [0.73, 3.95, 7.64], [5.56, 5.93, 8.06], [0.02, 2.03, 8.14], [4.98, 8.03, 8.33], [2.85, 4.31, 8.13], [1.87, 6.19, 8.91], [1.8, 1.15, 9.03], [4.52, 5.35, 9.83], [4.77, 1.95, 10.09], [5.58, 8.25, 10.64], [2.13, 3.85, 10.63], [2.78, 5.98, 10.94], [2.78, 1.85, 10.9], [3.44, 8.02, 11.22], [5.61, 4.11, 11.35], [0.9, 6.11, 11.95], [1.09, 1.2, 12.18], [3.9, 5.37, 12.71], [3.71, 1.94, 12.96], [2.82, 8.31, 13.59], [0.64, 3.87, 13.66], [5.62, 6.02, 13.94], [0.0, 1.86, 13.94], [4.98, 8.03, 14.22], [2.8, 4.15, 14.29], [1.91, 6.1, 14.92], [1.72, 1.2, 15.17], [4.52, 5.37, 15.7], [4.72, 1.94, 15.94], [5.61, 8.31, 16.57], [2.17, 3.87, 16.65], [2.81, 6.02, 16.92], [2.81, 1.86, 16.93], [3.45, 8.03, 17.2], [0.01, 4.15, 17.28], [0.9, 6.1, 17.91], [1.09, 1.2, 18.15], [3.9, 5.37, 18.68], [3.71, 1.94, 18.93], [2.82, 8.31, 19.56], [0.64, 3.87, 19.63], [5.62, 6.02, 19.91], [0.0, 1.86, 19.91], [4.98, 8.03, 20.19], [2.8, 4.15, 20.26], [1.91, 6.1, 20.89], [1.72, 1.2, 21.14], [4.52, 5.37, 21.67], [4.82, 2.09, 21.93], [5.4, 8.37, 22.82], [2.48, 3.79, 22.8], [2.86, 5.93, 22.9], [2.91, 1.73, 22.85], [3.17, 8.02, 22.89], [0.14, 3.93, 22.87], [1.36, 6.45, 24.36], [1.81, 1.12, 24.55], [4.2, 6.4, 24.62], [4.72, 1.05, 24.45], [2.8, 7.92, 25.23], [5.36, 3.77, 24.96], [0.02, 5.63, 25.99], [0.31, 2.02, 26.04], [5.34, 8.82, 27.99], [2.7, 3.85, 26.67], [2.56, 7.29, 28.03], [2.52, 0.57, 28.19], [3.83, 14.16, 6.94], [3.94, 10.18, 7.01], [3.04, 0.0, 7.47], [0.73, 12.27, 7.64], [5.56, 14.26, 8.06], [0.02, 10.35, 8.14], [4.98, 16.36, 8.33], [2.85, 12.63, 8.13], [1.87, 14.51, 8.91], [1.8, 9.47, 9.03], [4.52, 13.68, 9.83], [4.77, 10.28, 10.09], [5.58, 16.57, 10.64], [2.13, 12.17, 10.63], [2.78, 14.3, 10.94], [2.78, 10.17, 10.9], [3.44, 16.34, 11.22], [5.61, 12.43, 11.35], [0.9, 14.43, 11.95], [1.09, 9.53, 12.18], [3.9, 13.69, 12.71], [3.71, 10.26, 12.96], [2.82, 16.63, 13.59], [0.64, 12.19, 13.66], [5.62, 14.34, 13.94], [0.0, 10.18, 13.94], [4.98, 16.36, 14.22], [2.8, 12.47, 14.29], [1.91, 14.42, 14.92], [1.72, 9.53, 15.17], [4.52, 13.69, 15.7], [4.72, 10.26, 15.94], [5.61, 16.63, 16.57], [2.17, 12.19, 16.65], [2.81, 14.34, 16.92], [2.81, 10.18, 16.93], [3.45, 16.36, 17.2], [0.01, 12.47, 17.28], [0.9, 14.42, 17.91], [1.09, 9.53, 18.15], [3.9, 13.69, 18.68], [3.71, 10.26, 18.93], [2.82, 16.63, 19.56], [0.64, 12.19, 19.63], [5.62, 14.34, 19.91], [0.0, 10.18, 19.91], [4.98, 16.36, 20.19], [2.8, 12.47, 20.26], [1.91, 14.42, 20.89], [1.72, 9.53, 21.14], [4.52, 13.69, 21.67], [4.74, 10.4, 21.94], [5.57, 16.61, 22.61], [2.18, 12.22, 22.7], [2.75, 14.41, 22.84], [2.78, 10.17, 22.84], [3.46, 16.33, 22.56], [5.61, 12.42, 23.08], [0.72, 14.44, 23.65], [1.37, 9.61, 24.33], [3.24, 14.67, 24.89], [4.31, 9.5, 24.52], [3.29, 0.06, 25.71], [1.8, 12.49, 26.16], [1.09, 14.56, 25.75], [0.11, 10.29, 25.88], [4.92, 15.59, 28.22], [4.26, 12.76, 26.23], [2.44, 14.07, 28.25], [2.59, 10.29, 27.89], [1.62, 8.9, 39.14], [0.72, 7.23, 36.73], [1.61, 8.9, 34.14], [0.73, 7.19, 31.56], [1.59, 8.87, 29.0], [1.62, 12.23, 39.14], [0.72, 10.56, 36.73], [1.61, 12.23, 34.14], [0.71, 10.63, 31.51], [1.66, 12.14, 28.12], [4.43, 10.56, 39.14], [3.53, 8.9, 36.73], [4.42, 10.56, 34.14], [3.6, 8.87, 31.54], [4.39, 10.53, 28.89], [1.62, 15.56, 39.14], [0.72, 13.89, 36.73], [1.61, 15.56, 34.14], [0.81, 13.86, 31.56], [1.29, 15.65, 28.66], [4.43, 13.89, 39.14], [3.53, 12.23, 36.73], [4.42, 13.89, 34.14], [3.51, 12.1, 31.62], [4.21, 13.91, 29.21], [1.62, 2.24, 39.14], [0.72, 0.57, 36.73], [1.61, 2.24, 34.14], [0.77, 0.56, 31.59], [1.6, 2.23, 29.03], [4.43, 0.58, 39.14], [3.53, 15.55, 36.73], [4.42, 0.58, 34.14], [3.52, 15.57, 31.74], [4.29, 0.62, 29.24], [1.62, 5.57, 39.14], [0.72, 3.9, 36.73], [1.61, 5.57, 34.14], [0.71, 3.92, 31.56], [1.69, 5.61, 28.92], [4.43, 3.91, 39.14], [3.53, 2.24, 36.73], [4.42, 3.9, 34.14], [3.53, 2.35, 31.6], [4.47, 3.94, 29.01], [4.43, 7.24, 39.14], [3.53, 5.57, 36.73], [4.42, 7.23, 34.14], [3.54, 5.56, 31.52], [4.42, 7.22, 28.94]], "relaxed_positions_A": [[3.83, 5.84, 6.94], [3.94, 1.86, 7.01], [3.04, 8.32, 7.47], [0.73, 3.95, 7.64], [5.56, 5.93, 8.06], [0.02, 2.03, 8.14], [4.98, 8.03, 8.33], [2.85, 4.31, 8.13], [1.87, 6.19, 8.91], [1.8, 1.15, 9.03], [4.52, 5.35, 9.83], [4.77, 1.95, 10.09], [5.58, 8.25, 10.64], [2.13, 3.85, 10.63], [2.78, 5.98, 10.94], [2.78, 1.85, 10.9], [3.44, 8.02, 11.22], [5.61, 4.11, 11.35], [0.9, 6.11, 11.95], [1.09, 1.2, 12.18], [3.9, 5.37, 12.71], [3.71, 1.94, 12.96], [2.82, 8.31, 13.59], [0.64, 3.87, 13.66], [5.62, 6.02, 13.94], [0.0, 1.86, 13.94], [4.98, 8.03, 14.22], [2.8, 4.15, 14.29], [1.91, 6.1, 14.92], [1.72, 1.2, 15.17], [4.52, 5.37, 15.7], [4.72, 1.94, 15.94], [5.61, 8.31, 16.57], [2.17, 3.87, 16.65], [2.81, 6.02, 16.92], [2.81, 1.86, 16.93], [3.45, 8.03, 17.2], [0.01, 4.15, 17.28], [0.9, 6.1, 17.91], [1.09, 1.2, 18.15], [3.9, 5.37, 18.68], [3.71, 1.94, 18.93], [2.82, 8.31, 19.56], [0.64, 3.87, 19.63], [5.62, 6.02, 19.91], [0.0, 1.86, 19.91], [4.98, 8.03, 20.19], [2.8, 4.15, 20.26], [1.91, 6.1, 20.89], [1.72, 1.2, 21.14], [4.52, 5.37, 21.67], [4.82, 2.09, 21.92], [5.39, 8.36, 22.85], [2.5, 3.79, 22.75], [2.86, 5.94, 22.9], [2.91, 1.72, 22.88], [3.18, 8.03, 22.86], [0.15, 3.93, 22.84], [1.37, 6.46, 24.35], [1.83, 1.07, 24.58], [4.22, 6.43, 24.6], [4.71, 1.05, 24.41], [2.8, 7.91, 25.26], [5.34, 3.77, 24.9], [0.03, 5.61, 25.98], [0.34, 2.05, 26.01], [5.37, 8.85, 27.81], [2.72, 3.89, 26.63], [2.51, 7.32, 28.04], [2.48, 0.56, 28.19], [3.83, 14.16, 6.94], [3.94, 10.18, 7.01], [3.04, 0.0, 7.47], [0.73, 12.27, 7.64], [5.56, 14.26, 8.06], [0.02, 10.35, 8.14], [4.98, 16.36, 8.33], [2.85, 12.63, 8.13], [1.87, 14.51, 8.91], [1.8, 9.47, 9.03], [4.52, 13.68, 9.83], [4.77, 10.28, 10.09], [5.58, 16.57, 10.64], [2.13, 12.17, 10.63], [2.78, 14.3, 10.94], [2.78, 10.17, 10.9], [3.44, 16.34, 11.22], [5.61, 12.43, 11.35], [0.9, 14.43, 11.95], [1.09, 9.53, 12.18], [3.9, 13.69, 12.71], [3.71, 10.26, 12.96], [2.82, 16.63, 13.59], [0.64, 12.19, 13.66], [5.62, 14.34, 13.94], [0.0, 10.18, 13.94], [4.98, 16.36, 14.22], [2.8, 12.47, 14.29], [1.91, 14.42, 14.92], [1.72, 9.53, 15.17], [4.52, 13.69, 15.7], [4.72, 10.26, 15.94], [5.61, 16.63, 16.57], [2.17, 12.19, 16.65], [2.81, 14.34, 16.92], [2.81, 10.18, 16.93], [3.45, 16.36, 17.2], [0.01, 12.47, 17.28], [0.9, 14.42, 17.91], [1.09, 9.53, 18.15], [3.9, 13.69, 18.68], [3.71, 10.26, 18.93], [2.82, 16.63, 19.56], [0.64, 12.19, 19.63], [5.62, 14.34, 19.91], [0.0, 10.18, 19.91], [4.98, 16.36, 20.19], [2.8, 12.47, 20.26], [1.91, 14.42, 20.89], [1.72, 9.53, 21.14], [4.52, 13.69, 21.67], [4.73, 10.39, 21.94], [5.57, 16.6, 22.61], [2.14, 12.21, 22.68], [2.76, 14.43, 22.84], [2.77, 10.16, 22.85], [3.47, 16.34, 22.49], [5.61, 12.43, 23.12], [0.72, 14.42, 23.65], [1.38, 9.61, 24.36], [3.24, 14.74, 24.87], [4.32, 9.48, 24.54], [3.36, 0.06, 25.74], [1.66, 12.45, 26.2], [1.14, 14.56, 25.74], [0.12, 10.24, 25.91], [4.88, 15.61, 28.25], [4.42, 12.68, 26.49], [2.43, 14.06, 28.27], [2.5, 10.26, 27.85], [1.61, 8.94, 39.1], [0.71, 7.28, 36.7], [1.6, 8.94, 34.11], [0.66, 7.17, 31.55], [1.61, 8.89, 29.13], [1.61, 12.27, 39.1], [0.71, 10.61, 36.7], [1.6, 12.27, 34.11], [0.63, 10.77, 31.45], [1.66, 12.13, 28.16], [4.42, 10.61, 39.1], [3.52, 8.94, 36.7], [4.4, 10.61, 34.11], [3.68, 8.91, 31.5], [4.36, 10.5, 28.87], [1.61, 15.6, 39.1], [0.71, 13.93, 36.7], [1.6, 15.6, 34.11], [0.86, 13.94, 31.57], [1.27, 15.65, 28.66], [4.42, 13.94, 39.1], [3.52, 12.27, 36.7], [4.4, 13.94, 34.11], [3.45, 12.02, 31.61], [4.18, 13.96, 29.35], [1.61, 2.29, 39.1], [0.71, 0.62, 36.7], [1.6, 2.28, 34.11], [0.76, 0.61, 31.58], [1.6, 2.24, 29.05], [4.42, 0.62, 39.1], [3.52, 15.6, 36.7], [4.4, 0.62, 34.11], [3.49, 15.65, 31.77], [4.25, 0.62, 29.32], [1.61, 5.61, 39.1], [0.71, 3.95, 36.7], [1.6, 5.61, 34.11], [0.65, 3.95, 31.55], [1.65, 5.64, 28.93], [4.42, 3.95, 39.1], [3.52, 2.28, 36.7], [4.4, 3.95, 34.11], [3.46, 2.44, 31.59], [4.5, 3.95, 28.94], [4.42, 7.28, 39.1], [3.52, 5.61, 36.7], [4.4, 7.28, 34.11], [3.49, 5.64, 31.47], [4.41, 7.29, 28.85]], "largest_force_eV_per_A": 0.078}, "notes_on_the_results": {"warnings": ["The joined cell has rearranged, moving an atom of O in BiInO₃ by 2.2 Å, and another search could end elsewhere.", "The crystals have begun to react or mix, and the values include that. These atoms have lost at least half of their shortest bonds to their own crystal, and are bonded to the other: 3 O of BiInO₃ (from Bi to Zr), 1 Bi of BiInO₃ (from O to Zr) and 3 O of BiInO₃ (from In to Zr).", "The comparison with measurements had no search of the whole zone, and took every spin–orbit shift from r²SCAN, so it doesn't test how the edges of BiInO₃ are found here."]}, "run_times": ["structure search with the learned potential PET-MAD and D3 (190 atoms): 644 s on 16 vCPUs (AMD EPYC).", "r²SCAN+rVV10 potentials and edges of a bulk crystal in our DFT code (20 atoms): 10 s on 16 vCPUs (AMD EPYC).", "HSE06 band edges of a bulk crystal in our DFT code (20 atoms): 13 s on 60 vCPUs (AMD EPYC).", "r²SCAN+rVV10 relaxation of a slab in our DFT code, 2 runs (140 to 190 atoms): 421 to 906 s each on 16 vCPUs (Intel Xeon).", "r²SCAN+rVV10 single point of a slab in our DFT code (190 atoms): 176 s on 60 vCPUs (AMD EPYC).", "r²SCAN+rVV10 single point of a slab in our DFT code (140 atoms): 199 s on 16 vCPUs (Intel Xeon).", "r²SCAN+rVV10 relaxation of a slab in our DFT code (50 atoms): 206 s on 16 vCPUs (Intel Xeon).", "r²SCAN+rVV10 single point of a slab in our DFT code (50 atoms): 185 s on 16 vCPUs (Intel Xeon).", "HSE06 band edges of BiInO₃, at listed points and over the zone, in our DFT code (20 atoms): 39 s on 16 vCPUs (Intel Xeon).", "HSE06 band edges of BiInO₃ over the zone, without and with spin–orbit coupling, each started from r²SCAN, in our DFT code (20 atoms): 426 s on 16 vCPUs (Intel Xeon)."]}